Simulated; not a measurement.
{"material": "amorphous Si₅₄Al₂₅Y₁₁Mg₁₀ oxynitride with 6% N", "family": "silicate, aluminate and oxynitride glasses", "design": {"Al": 25, "Mg": 10, "Sr": 0, "La": 0, "Y": 11, "Sc": 0, "Ta": 0, "Ti": 0, "nitrogen": 6}, "nominal_atomic_percent": {"Si": 20.23, "Al": 9.36, "Y": 4.12, "Mg": 3.75, "O": 58.79, "N": 3.75}, "method": "One small cell of this glass, which a learned potential quenched from the melt. r²SCAN in the DFT code relaxed the atoms without spin, in a cell whose volume the potential had set, and HSE06 was run on the result. A gap lies between a cell's highest filled and lowest empty levels at Γ, so tail and defect states count. The formation energy is from the elements' crystals and O₂ and N₂ molecules, with no correction. The quench is many orders of magnitude faster than any real melt's, and the glass has no hydrogen or pores, so a deposited film may be denser or lighter. This composition may crystallise, unmix or lose nitrogen when it is really melted.", "check_against_measurements": "None of these values has been checked against measurements.", "atoms_in_the_cell": {"Al": 7, "Mg": 3, "N": 3, "O": 47, "Si": 16, "Y": 4}, "shows_crystalline_order": false, "formation_energy_ev_per_atom": -2.925, "r2scan_gap_ev": 4.038, "hse06_gap_ev": 5.037, "relaxation": {"converged": true, "steps": 6, "energy_change_ev": -0.118, "largest_force_left_ev_per_angstrom": 0.049}, "structure_from_the_learned_potential": {"cubic_cell_side_angstrom": 10.221, "positions_angstrom": {"Al": [[9.305, 9.56, 0.41], [7.87, 2.887, 3.313], [2.8, 3.5, 8.181], [6.988, 0.475, 0.797], [4.38, 9.787, 5.457], [8.799, 7.191, 6.977], [3.5, 7.698, 0.155]], "Mg": [[8.735, 0.005, 5.118], [1.472, 0.59, 3.142], [4.509, 2.526, 2.216]], "N": [[0.45, 5.202, 1.24], [8.067, 5.503, 6.887], [8.186, 0.467, 9.575]], "O": [[1.596, 5.066, 5.047], [2.063, 2.15, 7.097], [3.937, 6.064, 5.226], [4.888, 8.374, 4.552], [3.281, 9.017, 1.256], [3.577, 3.211, 5.335], [10.153, 7.172, 3.015], [9.782, 2.761, 0.097], [9.024, 7.99, 5.401], [5.642, 5.843, 9.302], [7.754, 1.813, 1.702], [6.077, 10.155, 8.019], [2.946, 0.49, 5.012], [7.864, 8.214, 8.199], [2.901, 1.321, 1.75], [8.696, 0.2, 7.018], [5.98, 2.717, 3.496], [3.459, 6.146, 0.817], [3.325, 4.167, 2.622], [2.242, 7.679, 9.133], [6.375, 3.58, 5.909], [0.006, 9.719, 3.962], [9.617, 2.847, 2.719], [5.295, 0.753, 1.137], [7.026, 3.736, 9.01], [3.906, 9.068, 7.081], [0.203, 7.319, 7.776], [4.364, 3.388, 8.899], [0.375, 9.621, 9.199], [3.68, 0.341, 9.363], [1.48, 7.883, 5.104], [9.066, 3.045, 7.488], [6.46, 6.242, 5.009], [5.07, 6.25, 2.808], [9.31, 5.066, 9.164], [7.819, 1.643, 4.638], [10.044, 7.763, 0.366], [1.342, 2.239, 4.346], [4.935, 8.315, 9.481], [5.461, 0.923, 5.561], [10.152, 0.523, 1.461], [7.673, 9.087, 1.169], [5.282, 4.144, 0.998], [8.123, 6.305, 1.396], [1.473, 3.753, 9.244], [8.154, 4.401, 4.188], [2.917, 4.986, 7.213]], "Si": [[2.45, 1.97, 5.487], [9.379, 1.942, 1.422], [7.306, 4.914, 5.47], [3.053, 4.733, 5.599], [8.293, 4.305, 8.086], [6.281, 2.177, 5.038], [0.213, 4.306, 10.077], [0.671, 8.041, 9.15], [0.093, 8.134, 4.353], [7.69, 9.898, 8.173], [9.688, 6.517, 1.58], [4.261, 5.216, 1.82], [4.638, 9.568, 8.464], [5.126, 6.807, 4.342], [3.735, 0.28, 0.819], [5.557, 4.263, 9.521]], "Y": [[10.147, 1.501, 8.281], [1.114, 4.189, 3.19], [6.965, 7.252, 10.141], [2.426, 7.22, 6.81]]}}, "structure_relaxed_by_dft": {"cubic_cell_side_angstrom": 10.221, "positions_angstrom": {"Al": [[9.291, 9.568, 0.381], [7.903, 2.879, 3.32], [2.805, 3.471, 8.175], [6.97, 0.496, 0.763], [4.41, 9.782, 5.475], [8.784, 7.205, 6.982], [3.462, 7.721, 0.189]], "Mg": [[8.748, 10.209, 5.095], [1.429, 0.609, 3.084], [4.53, 2.555, 2.207]], "N": [[0.474, 5.189, 1.235], [8.07, 5.505, 6.891], [8.212, 0.539, 9.559]], "O": [[1.63, 5.072, 5.072], [2.081, 2.132, 7.074], [3.978, 6.033, 5.219], [4.916, 8.373, 4.562], [3.198, 9.06, 1.274], [3.598, 3.185, 5.3], [10.17, 7.118, 3.037], [9.767, 2.768, 0.082], [9.027, 8.005, 5.401], [5.577, 5.852, 9.284], [7.737, 1.826, 1.699], [6.076, 10.156, 8.079], [2.983, 0.477, 4.994], [7.876, 8.235, 8.227], [2.895, 1.365, 1.748], [8.687, 0.191, 7.0], [5.993, 2.711, 3.515], [3.426, 6.161, 0.839], [3.317, 4.187, 2.655], [2.23, 7.665, 9.133], [6.415, 3.571, 5.918], [0.021, 9.683, 3.926], [9.639, 2.827, 2.698], [5.273, 0.766, 1.119], [7.003, 3.758, 9.02], [3.922, 9.065, 7.095], [0.202, 7.323, 7.775], [4.355, 3.351, 8.923], [0.374, 9.625, 9.202], [3.648, 0.349, 9.362], [1.47, 7.881, 5.14], [9.023, 3.039, 7.482], [6.506, 6.24, 4.972], [5.063, 6.271, 2.8], [9.288, 5.068, 9.173], [7.846, 1.642, 4.645], [10.034, 7.767, 0.376], [1.352, 2.216, 4.34], [4.908, 8.347, 9.548], [5.517, 0.903, 5.587], [10.136, 0.526, 1.449], [7.651, 9.103, 1.115], [5.25, 4.167, 1.002], [8.135, 6.29, 1.401], [1.441, 3.734, 9.195], [8.198, 4.395, 4.193], [2.971, 4.947, 7.204]], "Si": [[2.478, 1.953, 5.467], [9.351, 1.936, 1.395], [7.33, 4.908, 5.462], [3.094, 4.705, 5.589], [8.274, 4.305, 8.096], [6.31, 2.171, 5.046], [0.208, 4.31, 10.065], [0.662, 8.049, 9.156], [0.095, 8.114, 4.354], [7.703, 9.928, 8.185], [9.697, 6.496, 1.583], [4.234, 5.234, 1.835], [4.628, 9.568, 8.494], [5.15, 6.796, 4.34], [3.706, 0.308, 0.821], [5.531, 4.277, 9.52]], "Y": [[10.125, 1.532, 8.276], [1.114, 4.194, 3.226], [6.953, 7.23, 10.145], [2.411, 7.167, 6.814]]}}, "run_times": ["a learned potential's quench at 7 K/ps in LAMMPS, 4 melts to a run, 4 runs (398 to 403 atoms): 3,466 to 3,539 s each on 4 vCPUs (AMD EPYC).", "a learned potential's quench of 6 small cells in LAMMPS (80 atoms): 194 s on 4 vCPUs (AMD EPYC).", "r²SCAN relaxation, 6 runs (80 to 83 atoms): 27 to 62 s each on 16 vCPUs (Intel Xeon).", "r²SCAN single point, 6 runs (80 to 83 atoms): 7 to 19 s each on 16 vCPUs (Intel Xeon).", "HSE06 single point, 6 runs (80 to 83 atoms): 14 to 27 s each on 16 vCPUs (Intel Xeon)."]}